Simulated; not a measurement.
{"material": "amorphous Si₆₆Y₁₉Al₁₅ oxide", "family": "silicate, aluminate and oxynitride glasses", "design": {"Al": 15, "Mg": 0, "Sr": 0, "La": 0, "Y": 19, "Sc": 0, "Ta": 0, "Ti": 0, "nitrogen": 0}, "nominal_atomic_percent": {"Si": 23.32, "Y": 6.71, "Al": 5.3, "O": 64.66}, "method": "One small cell of this glass, which a learned potential quenched from the melt. r²SCAN in the DFT code relaxed the atoms without spin, in a cell whose volume the potential had set, and HSE06 was run on the result. A gap lies between a cell's highest filled and lowest empty levels at Γ, so tail and defect states count. The formation energy is from the elements' crystals and O₂ and N₂ molecules, with no correction. The quench is many orders of magnitude faster than any real melt's, and the glass has no hydrogen or pores, so a deposited film may be denser or lighter. This composition may crystallise or unmix when it is really melted.", "check_against_measurements": "None of these values has been checked against measurements.", "atoms_in_the_cell": {"Al": 4, "O": 53, "Si": 19, "Y": 6}, "shows_crystalline_order": false, "formation_energy_ev_per_atom": -3.084, "r2scan_gap_ev": 4.249, "hse06_gap_ev": 5.374, "relaxation": {"converged": true, "steps": 8, "energy_change_ev": -0.141, "largest_force_left_ev_per_angstrom": 0.014}, "structure_from_the_learned_potential": {"cubic_cell_side_angstrom": 10.547, "positions_angstrom": {"Al": [[7.427, 8.481, 7.056], [2.354, 1.415, 0.77], [6.978, 2.696, 8.065], [0.746, 2.459, 2.666]], "O": [[9.173, 8.607, 3.034], [7.161, 3.364, 3.951], [2.297, 3.775, 6.745], [6.636, 8.62, 0.89], [3.136, 4.993, 9.907], [0.209, 8.511, 5.091], [5.188, 9.459, 2.965], [6.057, 7.459, 6.879], [2.688, 9.067, 3.694], [8.618, 1.681, 5.414], [3.923, 10.256, 8.426], [9.716, 6.343, 3.735], [5.019, 2.519, 2.588], [3.728, 1.514, 10.33], [1.758, 10.288, 0.935], [9.581, 7.629, 10.28], [10.506, 4.071, 2.687], [1.57, 7.821, 1.593], [10.235, 7.874, 7.649], [2.074, 8.591, 9.512], [3.607, 7.683, 7.661], [7.438, 1.301, 2.32], [5.398, 2.041, 8.38], [5.582, 5.204, 8.362], [8.889, 2.373, 0.451], [3.444, 3.426, 4.413], [3.977, 8.784, 0.677], [2.521, 1.654, 2.567], [8.243, 1.497, 8.036], [4.084, 0.795, 4.422], [1.312, 5.122, 4.678], [1.188, 2.707, 0.828], [9.327, 4.214, 5.154], [2.841, 5.153, 1.997], [8.491, 10.312, 0.456], [6.678, 6.065, 0.017], [6.82, 3.71, 1.347], [5.985, 0.177, 10.096], [0.384, 5.708, 9.088], [10.134, 1.013, 2.336], [8.285, 6.289, 8.374], [1.78, 9.416, 7.034], [7.56, 3.926, 9.362], [7.374, 10.109, 6.415], [7.16, 3.582, 6.589], [1.037, 2.532, 4.486], [9.961, 10.401, 6.78], [4.964, 6.92, 2.213], [4.5, 9.055, 5.538], [9.124, 5.021, 0.732], [8.328, 7.758, 5.643], [7.509, 8.89, 8.839], [3.911, 6.429, 5.464]], "Si": [[8.515, 0.641, 6.694], [6.631, 2.661, 2.622], [9.35, 7.798, 4.459], [4.09, 9.742, 4.154], [0.242, 9.035, 6.699], [6.977, 5.555, 9.043], [2.868, 9.058, 8.18], [7.193, 9.661, 10.193], [8.772, 1.057, 1.398], [8.178, 3.8, 0.371], [8.051, 3.208, 5.324], [10.322, 4.857, 4.079], [4.604, 7.633, 6.297], [3.763, 2.104, 3.542], [5.199, 8.442, 1.698], [2.342, 8.799, 0.543], [4.751, 0.874, 9.269], [1.996, 3.634, 5.193], [9.813, 6.845, 8.882]], "Y": [[3.47, 5.218, 7.834], [4.671, 5.088, 0.817], [0.669, 9.568, 2.869], [1.146, 4.884, 0.466], [2.926, 6.622, 3.471], [8.415, 7.072, 1.305]]}}, "structure_relaxed_by_dft": {"cubic_cell_side_angstrom": 10.547, "positions_angstrom": {"Al": [[7.426, 8.471, 7.038], [2.346, 1.403, 0.767], [6.963, 2.694, 8.068], [0.731, 2.469, 2.65]], "O": [[9.244, 8.609, 3.053], [7.14, 3.388, 3.973], [2.295, 3.735, 6.726], [6.638, 8.64, 0.88], [3.056, 5.004, 9.845], [0.229, 8.514, 5.126], [5.22, 9.451, 2.973], [6.062, 7.424, 6.897], [2.729, 9.06, 3.702], [8.563, 1.7, 5.437], [3.92, 10.253, 8.446], [9.769, 6.351, 3.749], [5.042, 2.458, 2.596], [3.718, 1.528, 10.332], [1.732, 10.277, 0.912], [9.578, 7.615, 10.313], [10.48, 4.062, 2.693], [1.625, 7.821, 1.618], [10.179, 7.935, 7.701], [2.101, 8.54, 9.524], [3.61, 7.684, 7.639], [7.48, 1.323, 2.342], [5.367, 2.072, 8.378], [5.518, 5.234, 8.513], [8.902, 2.381, 0.45], [3.433, 3.386, 4.392], [3.979, 8.861, 0.685], [2.535, 1.609, 2.562], [8.178, 1.463, 8.04], [4.104, 0.782, 4.445], [1.325, 5.071, 4.66], [1.187, 2.7, 0.84], [9.311, 4.223, 5.165], [2.867, 5.123, 1.94], [8.489, 10.334, 0.436], [6.725, 6.099, 0.053], [6.831, 3.715, 1.365], [5.989, 0.212, 10.085], [0.38, 5.733, 9.048], [10.148, 0.995, 2.321], [8.277, 6.275, 8.394], [1.764, 9.436, 7.085], [7.53, 3.93, 9.379], [7.36, 10.085, 6.39], [7.138, 3.616, 6.608], [1.025, 2.493, 4.463], [9.938, 10.432, 6.765], [4.921, 6.942, 2.152], [4.563, 9.048, 5.541], [9.134, 5.029, 0.699], [8.339, 7.731, 5.631], [7.491, 8.908, 8.829], [3.94, 6.418, 5.465]], "Si": [[8.472, 0.636, 6.688], [6.644, 2.667, 2.638], [9.387, 7.803, 4.476], [4.13, 9.736, 4.163], [0.228, 9.072, 6.729], [6.975, 5.572, 9.078], [2.879, 9.047, 8.191], [7.189, 9.684, 10.174], [8.78, 1.064, 1.389], [8.174, 3.808, 0.369], [8.032, 3.227, 5.348], [10.32, 4.847, 4.089], [4.628, 7.625, 6.292], [3.773, 2.067, 3.535], [5.201, 8.473, 1.68], [2.355, 8.805, 0.546], [4.744, 0.889, 9.265], [1.991, 3.573, 5.185], [9.795, 6.848, 8.892]], "Y": [[3.436, 5.206, 7.781], [4.654, 5.119, 0.684], [0.72, 9.589, 2.89], [1.135, 4.872, 0.407], [2.957, 6.585, 3.432], [8.406, 7.053, 1.322]]}}, "run_times": ["a learned potential's quench at 7 K/ps in LAMMPS, 4 melts to a run, 4 runs (399 atoms): 3,776 to 3,981 s each on 4 vCPUs (AMD EPYC).", "a learned potential's quench of 6 small cells in LAMMPS (82 atoms): 234 s on 4 vCPUs (AMD EPYC).", "r²SCAN relaxation, 6 runs (82 atoms): 28 to 155 s each on 16 vCPUs (AMD EPYC, Intel Xeon).", "r²SCAN single point, 6 runs (82 atoms): 5 to 19 s each on 16 vCPUs (AMD EPYC, Intel Xeon).", "HSE06 single point, 6 runs (82 atoms): 10 to 29 s each on 16 vCPUs (AMD EPYC, Intel Xeon)."]}